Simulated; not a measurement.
{"formula": "CaY2PtO6", "space_group": "P2_1/c", "property": "effective masses", "method": {"name": "r²SCAN without spin–orbit coupling or phonons, as the bare bands' conductivity masses, averaged over each edge's carriers at 300 K", "program": "The DFT code and BoltzTraP2 26.3.1", "known_error": "We have no test on the edges of a gap that may lie between d levels, whose masses depend strongly on the functional."}, "notes": ["A carrier's mass is the harmonic mean over directions.", "The distance to the next band is the least at one k-point, among the states within 0.1 eV of the edge.", "Spin–orbit coupling on its heavy atoms can change the masses markedly.", "Coordinates of k are in the reciprocal axes of the conventional cell.", "The remaining notes are on the crystal's structure and ground state.", "In our tests on compounds of Rh, Ir, Pd, Pt or Au with oxygen or a halogen, the gap in r²SCAN was typically 30 to 50% narrower than HSE06's, which may itself be too wide."], "structure": {"cell": {"a": 5.464, "b": 5.833, "c": 9.645, "beta": 124.56}, "sites": [["Ca", "2a", 0, 0, 0], ["Y", "4e", 0.2663, 0.0662, 0.7436], ["Pt", "2d", 0.5, 0, 0.5], ["O", "4e", 0.1279, 0.0734, 0.2694], ["O", "4e", 0.2555, 0.6775, 0.0589], ["O", "4e", 0.4121, 0.2095, 0.0812]], "relaxed_in": "r²SCAN", "starting_structure": "a guess, made by putting other elements into a known structure and scaling its cell"}, "values": {"electron_mass_mₑ": 2.9, "electron_masses_by_direction_mₑ": {"along b": 1.5, "along a": 3.1, "normal to the ab plane": 16}, "electron_density_of_states_mass_mₑ": 7.2, "effective_density_of_conduction_states_at_300_K_per_cm3": 4.8e+20, "conduction_bottom_at": "zone-boundary point k = (0.5, 0.5, −0.5)", "distance_to_the_next_conduction_band_eV": 0.0, "hole_mass_mₑ": 1.8, "hole_masses_by_direction_mₑ": {"at 12° from the normal to the bc plane": 1.4, "along b": 2.0, "at 12° from c": 2.1}, "hole_density_of_states_mass_mₑ": 1.7, "effective_density_of_valence_states_at_300_K_per_cm3": 5.6e+19, "valence_top_at": "zone-boundary point k = (0.5, 0, −1)", "distance_to_the_next_valence_band_eV": 0.16}, "ground_state": {"method": "r²SCAN", "program": "dft", "energy_above_hull_meV_per_atom": 67, "magnetic_order": "none"}, "notes_on_the_results": {"notes": ["Two bands meet at the conduction bottom."]}, "run_times": {"this_property": ["r²SCAN single point with band energies, 6 runs (20 atoms, 36 k-points): from 11 s (bands at 67 k-points) to 25 s (bands at 252 k-points) on 16 vCPUs (AMD EPYC), summing to 2.0 min.", "BoltzTraP2, band interpolation and Boltzmann transport (20 atoms, 8 bands, 675 irreducible k-points): 37 s on 4 vCPUs (AMD EPYC).", "Together these used 34 vCPU-minutes."]}}